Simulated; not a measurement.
{"material": "P6₃mc MoN(11-20) on Pnna SnWO₄(010)", "family": "metals on semiconductors and insulators", "design": {"substrate": "SnWO4", "film": "MoN", "fit": 1}, "method": "One abrupt interface between two stoichiometric slabs in vacuum, at 0 K, with the film strained to the substrate. Indices are on the axes of each space group's standard setting. Each crystal was relaxed beforehand in r²SCAN+rVV10 in VASP. The learned potential PET-MAD ranked its faces and endings, and with D3 chose the arrangement, and but for magnetic metals and some other magnets set the film's thinning and inner displacements and each slab's far face, which DFT holds as they are. r²SCAN+rVV10 in our DFT code (PAW, 480 eV, dipole correction) relaxed up to 6 Å on each side of the interface, and the same atoms of each slab alone, for up to three pairs of endings. The values are those of the pair with the highest work of separation less the cost of its two cuts, which is the potential's less what the bare slabs gain in DFT. Band edges are those of the unstrained bulk crystals in HSE06, plus any spin–orbit shift from r²SCAN in VASP, lined up by the atoms' potentials in each slab's middle, and followed to the interface along any field there.", "check_against_measurements": {"summary": "The barriers were compared with published measurements on 249 pairs, whatever face was measured and with a pair's two barriers related by its measured gap, and were 0.45 eV off for electrons and 0.53 for holes (root mean square), with the largest misses on wide gaps. Their differences between two substrates under one metal beat predicting none, though for electrons only narrowly without the gaps of over 5 eV, but those between two metals on one substrate didn't: they were 0.44 eV off against 0.38, though 70% of those measured at 0.2 eV or more had the right sign. The works were compared with those of 62 pairs, mostly from liquid drops on ceramics or glass and then raised by 28% (the median by which the solid metals' calculated surface energies exceed their liquids' measured surface tensions), and were 0.76 J/m² too high on average, most of all on nitrides, SiC and diamond, and their differences were worse than predicting none (1.04 against 0.54 J/m²). The dipole is unchecked. Where two metals' barriers were calculated to differ by 0.65 eV or more, the measured difference was typically a third of that, so a ranking of metals is the calculation's, and may not hold in real contacts. The 25 electron barriers that were calculated at 0.6 eV or less, with 1.5 eV or more for holes, were 0.5 eV too low on average. About a fifth of the library was added after this comparison: most of its magnets, ordered alloys and semimetals, every crystal of over 24 atoms, and those with Pr, Nd or a noble gas. Eleven electron barriers with those metals, seven of them Cr's, were then 0.77 eV off, or 0.43 without Cr on BN, which was 2.2 eV too low. Three more were stopped unfinished.", "properties": {"electron barrier": {"bar": "missed, with an error in a change of substrate of 0.63 eV, against a bar of 0.40 and 1.31 for predicting no change", "least_change_taken_as_resolved": "0.65 eV"}, "hole barrier": {"bar": "missed, with an error in a change of substrate of 0.80 eV, against a bar of 0.40 and 1.71 for predicting no change", "least_change_taken_as_resolved": "0.8 eV"}}, "failed": {"a barrier's change between two metals on one substrate": "an error of 0.44 eV, against a bar of 0.40 and 0.38 for predicting no change", "work of separation": "an error in a change of 1.04 J/m², against a bar of 0.45 and 0.54 for predicting no change"}}, "known_limit": "Against measurements of liquid metals on crystals with a gap, this method's works of separation did worse than predicting no change. They are those of ideal, clean faces, and can be many times the measured ones, above all on diamond, SiC and nitrides.", "warnings": ["Nothing tests how far the two crystals would react in time, or whether this interface could be grown. Other faces, endings or oxygen contents can give very different values."], "caution": "Some of these results are doubtful; see the notes after them.", "substrate": {"formula": "SnWO4", "space_group": "Pnna", "lattice_lengths_A": [5.564, 11.667, 4.98], "face": "(010)", "cells_in_the_ending": 1, "outer_planes_before_relaxing": "Sn, O₂ at 1.2 Å, O₂ at 2.4 Å, W₂ at 2.9 Å (the cut goes through a plane of Sn₂, and leaves it partly filled, with Sn)", "on_the_relaxed_bare_face": "each element's outermost atom lies at a depth of 0.0 Å for Sn, 0.8 Å for O and 2.5 Å for W", "hse06_gap_eV": 1.78, "r2scan_rvv10_gap_without_spin_orbit_coupling_eV": 1.25, "spin_orbit_coupling_included": true, "bare_ionisation_energy_eV": 5.54, "bare_electron_affinity_eV": 3.76}, "film": {"formula": "MoN", "space_group": "P6_3mc", "lattice_lengths_A": [5.733, 5.733, 5.637], "face": "(11-20)", "cells_in_the_ending": 1, "outer_planes_before_relaxing": "Mo₂N₂, Mo₄N₄ at 1.5 Å, Mo₄N₄ at 3.0 Å (the cut goes through a plane of Mo₄N₄, and leaves it partly filled, with Mo₂N₂)", "on_the_relaxed_bare_face": "each element's outermost atom lies at a depth of 0.0 Å for N and 0.1 Å for Mo", "note": "The lattice lengths are the unstrained crystal's, and the bare levels the strained film's.", "bare_work_function_eV": 4.33}, "fit": "1 cell of MoN(11-20) on 2 of SnWO₄(010), with [0001] along [100], in 55.4 Å² and 176 atoms; the film is strained by +0.3% and −1.3% in the plane and +0.8% along its normal", "values": {"electron_barrier_eV": -0.03, "hole_barrier_eV": 1.81, "work_of_separation_J_per_m2": 2.07, "shortest_distance_across_A": 2.05, "interface_dipole_eV": 0.6}, "standard_errors": {"electron_barrier_eV": 0.2, "hole_barrier_eV": 0.2, "interface_dipole_eV": 0.2}, "definitions": {"electron_barrier_eV": "The substrate's conduction edge less the Fermi level.", "hole_barrier_eV": "The Fermi level less the substrate's valence edge.", "work_of_separation_J_per_m2": "The energy to part the interface into two relaxed slabs, with the film still strained.", "shortest_distance_across_A": "The shortest distance between an atom of the substrate and one of the film.", "interface_dipole_eV": "How far joining raises the film's levels against the substrate's, from where a common vacuum level puts them.", "standard_errors": "Rough allowances for tied endings, a field in a slab, charge in r²SCAN's bands or a semimetal's gap on the k-mesh. They aren't statistical, and leave out the method's own error."}, "search": ["the learned potential PET-MAD, with D3's dispersion, relaxed 96 placings of 3 pairs of endings, and has a work of separation of 1.86 J/m² for this one", "SnWO₄ ends, before relaxing and in one cell of its face, in Sn, O₂ at 1.2 Å, O₂ at 2.4 Å, W₂ at 2.9 Å (the cut goes through a plane of Sn₂, and leaves it partly filled, with Sn)", "MoN ends, before relaxing and in one cell of its face, in Mo₂N₂, Mo₄N₄ at 1.5 Å, Mo₄N₄ at 3.0 Å (the cut goes through a plane of Mo₄N₄, and leaves it partly filled, with Mo₂N₂)"], "other_endings": ["in the same DFT with MoN ending in Mo₄N₄, Mo₄N₄ at 1.5 Å, Mo₄N₄ at 3.0 Å, which ranks 0.68 J/m² behind: electron barrier 0.10 eV, hole barrier 1.67 eV, dipole +0.27 eV and work of separation 1.29 J/m², with a bare work function of 4.14 eV for MoN and Mo–O nearest across (its joined cell's furthest atom, of Sn, moved 1.33 Å; less sure, for charge in r²SCAN's own bands and a rearranged joined cell)", "in the same DFT with MoN ending in Mo₄N₄, Mo₄N₄ at 1.4 Å, Mo₄N₄ at 2.9 Å, which ranks 0.78 J/m² behind: electron barrier 0.16 eV, hole barrier 1.62 eV, dipole +0.24 eV and work of separation 1.21 J/m², with a bare work function of 4.15 eV for MoN and N–Sn nearest across (its joined cell's furthest atom, of Sn, moved 0.62 Å; less sure, for charge in r²SCAN's own bands)"], "bonding": "shortest distance across 2.05 Å (Mo–O, the film's atom first); contacts within 1.17 times their covalent radii and 0.7 Å of both atoms' shortest: Mo–O 7.2 per nm² at 2.05–2.20 Å, Mo–Sn 3.6 per nm² at 2.69–2.74 Å", "structure": {"cell_A": [[0.0, 5.564, 0.0], [-9.959, 0.0, 0.0], [0.0, 0.0, 51.2]], "symbols": "Sn O O O O W W O O O O Sn Sn O O O O W W O O O O Sn Sn O O O O W W O O O O Sn Sn O O O O W W O O O O Sn Sn O O O O W W O O O O Sn Sn O O O O W W O O O O Sn Sn O O O O W W O O O O Sn Sn O O O O W W O O O O Sn Mo N N Mo Mo Mo Mo Mo N N N N Mo Mo N N N N Mo Mo Mo Mo Mo Mo N N N N Mo Mo N N N N Mo Mo Mo Mo Mo Mo N N N N Mo Mo N N N N Mo Mo Mo Mo Mo Mo N N N N Mo Mo N N N N Mo Mo Mo Mo Mo Mo N N N N Mo N N Mo", "substrate_atoms": 96, "positions_from_the_learned_potential_A": [[-1.22, 3.9, 6.83], [-4.51, 4.72, 7.73], [-0.6, 2.09, 7.68], [-2.66, 0.75, 8.81], [-2.23, 3.66, 8.77], [-1.28, 1.72, 9.35], [-3.75, 4.56, 9.39], [-5.14, 0.43, 9.92], [-9.7, 3.18, 9.95], [-2.99, 5.02, 11.08], [-2.0, 2.25, 11.02], [-1.39, 4.17, 12.25], [-3.59, 1.39, 12.25], [-2.0, 0.55, 13.46], [-2.98, 3.33, 13.46], [-0.0, 4.86, 14.61], [-4.98, 2.08, 14.61], [-3.73, 3.68, 15.16], [-1.24, 0.89, 15.16], [-2.49, 4.86, 15.72], [-2.49, 2.08, 15.72], [-0.49, 0.55, 16.86], [-4.49, 3.33, 16.86], [-1.1, 4.17, 18.08], [-3.88, 1.39, 18.08], [-4.49, 5.01, 19.3], [-0.49, 2.23, 19.3], [-2.49, 0.7, 20.44], [-2.49, 3.48, 20.44], [-1.24, 1.89, 21.0], [-3.73, 4.67, 21.0], [-4.98, 0.7, 21.55], [-0.0, 3.48, 21.55], [-2.98, 5.01, 22.7], [-2.0, 2.23, 22.7], [-1.39, 4.17, 23.91], [-3.59, 1.39, 23.91], [-1.96, 0.63, 25.2], [-2.94, 3.36, 25.19], [-9.87, 4.99, 26.52], [-5.01, 2.16, 26.3], [-3.69, 3.6, 26.87], [-1.18, 0.78, 26.88], [-2.47, 4.84, 27.44], [-2.65, 1.98, 27.54], [-0.72, 0.72, 28.79], [-4.49, 3.34, 28.64], [-3.53, 1.34, 29.3], [-6.2, 3.9, 6.83], [-9.49, 4.72, 7.73], [-5.58, 2.09, 7.68], [-7.64, 0.75, 8.81], [-7.21, 3.66, 8.77], [-6.26, 1.72, 9.35], [-8.73, 4.56, 9.39], [-0.17, 0.43, 9.92], [-4.72, 3.18, 9.95], [-7.97, 5.02, 11.08], [-6.98, 2.25, 11.02], [-6.37, 4.17, 12.25], [-8.57, 1.39, 12.25], [-6.98, 0.55, 13.46], [-7.96, 3.33, 13.46], [-4.98, 4.86, 14.61], [-9.96, 2.08, 14.61], [-8.71, 3.68, 15.16], [-6.22, 0.89, 15.16], [-7.47, 4.86, 15.72], [-7.47, 2.08, 15.72], [-5.47, 0.55, 16.86], [-9.47, 3.33, 16.86], [-6.08, 4.17, 18.08], [-8.86, 1.39, 18.08], [-9.47, 5.01, 19.3], [-5.47, 2.23, 19.3], [-7.47, 0.7, 20.44], [-7.47, 3.48, 20.44], [-6.22, 1.89, 21.0], [-8.71, 4.67, 21.0], [-9.96, 0.7, 21.55], [-4.98, 3.48, 21.55], [-7.96, 5.01, 22.7], [-6.98, 2.23, 22.7], [-6.37, 4.17, 23.91], [-8.57, 1.39, 23.91], [-6.99, 0.63, 25.17], [-7.96, 3.38, 25.21], [-4.91, 4.96, 26.44], [-0.02, 2.2, 26.57], [-8.65, 3.62, 26.92], [-6.17, 0.77, 26.82], [-7.34, 4.9, 27.46], [-7.34, 2.2, 27.57], [-5.44, 0.94, 28.68], [-9.24, 3.51, 28.79], [-6.38, 2.86, 29.3], [-9.83, 2.11, 44.24], [-1.53, 3.48, 44.33], [-8.4, 0.72, 44.37], [-0.06, 4.88, 44.21], [-7.57, 2.07, 42.93], [-7.53, 5.01, 42.95], [-2.39, 4.84, 42.96], [-2.49, 2.22, 42.91], [-4.05, 3.61, 42.94], [-0.89, 0.81, 43.05], [-9.08, 3.56, 43.0], [-5.91, 0.77, 42.92], [-4.89, 2.15, 41.87], [-0.05, 4.94, 41.64], [-8.33, 0.7, 41.56], [-6.61, 3.5, 41.7], [-3.35, 0.71, 41.69], [-1.65, 3.51, 41.55], [-9.92, 2.16, 41.54], [-5.03, 4.93, 41.52], [-2.58, 2.11, 40.2], [-2.59, 4.92, 40.18], [-7.32, 4.92, 40.18], [-7.57, 2.16, 40.16], [-9.12, 3.67, 40.17], [-5.79, 0.9, 40.17], [-4.21, 3.47, 40.19], [-0.86, 0.71, 40.16], [-9.87, 2.15, 38.85], [-5.03, 4.93, 38.86], [-3.33, 0.69, 38.71], [-1.67, 3.49, 38.76], [-8.31, 0.69, 38.75], [-6.65, 3.49, 38.71], [-4.89, 2.15, 38.61], [-0.05, 4.93, 38.61], [-7.57, 2.12, 37.29], [-7.57, 4.91, 37.29], [-2.33, 4.93, 37.29], [-2.62, 2.15, 37.29], [-4.13, 3.69, 37.29], [-0.81, 0.91, 37.29], [-9.18, 3.47, 37.29], [-5.85, 0.71, 37.29], [-4.89, 2.15, 35.97], [-0.05, 4.93, 35.97], [-8.31, 0.69, 35.83], [-6.65, 3.49, 35.87], [-3.33, 0.69, 35.87], [-1.67, 3.49, 35.82], [-9.88, 2.15, 35.75], [-5.03, 4.93, 35.72], [-2.56, 2.11, 34.41], [-2.61, 4.92, 34.41], [-7.32, 4.92, 34.42], [-7.58, 2.16, 34.43], [-9.12, 3.67, 34.42], [-5.8, 0.9, 34.42], [-4.2, 3.46, 34.4], [-0.86, 0.7, 34.42], [-9.93, 2.15, 33.02], [-5.03, 4.93, 33.07], [-3.35, 0.71, 32.94], [-1.64, 3.53, 33.04], [-8.33, 0.69, 33.03], [-6.63, 3.51, 32.94], [-4.92, 2.14, 32.73], [-0.04, 4.93, 32.88], [-7.59, 2.12, 31.66], [-7.57, 5.05, 31.57], [-2.37, 4.82, 31.59], [-2.49, 2.18, 31.67], [-4.07, 3.62, 31.65], [-0.86, 0.8, 31.55], [-9.13, 3.55, 31.57], [-5.92, 0.74, 31.66], [-0.07, 4.9, 30.24], [-8.39, 0.75, 30.25], [-1.6, 3.47, 30.25], [-9.89, 2.14, 30.18]], "relaxed_positions_A": [[-1.22, 3.9, 6.83], [-4.51, 4.72, 7.73], [-0.6, 2.09, 7.68], [-2.66, 0.75, 8.81], [-2.23, 3.66, 8.77], [-1.28, 1.72, 9.35], [-3.75, 4.56, 9.39], [-5.14, 0.43, 9.92], [-9.7, 3.18, 9.95], [-2.99, 5.02, 11.08], [-2.0, 2.25, 11.02], [-1.39, 4.17, 12.25], [-3.59, 1.39, 12.25], [-2.0, 0.55, 13.46], [-2.98, 3.33, 13.46], [-0.0, 4.86, 14.61], [-4.98, 2.08, 14.61], [-3.73, 3.68, 15.16], [-1.24, 0.89, 15.16], [-2.49, 4.86, 15.72], [-2.49, 2.08, 15.72], [-0.49, 0.55, 16.86], [-4.49, 3.33, 16.86], [-1.1, 4.17, 18.08], [-3.88, 1.39, 18.08], [-4.49, 5.01, 19.3], [-0.49, 2.23, 19.3], [-2.49, 0.7, 20.44], [-2.49, 3.48, 20.44], [-1.24, 1.89, 21.0], [-3.73, 4.67, 21.0], [-4.98, 0.7, 21.55], [-0.0, 3.48, 21.55], [-2.98, 5.01, 22.7], [-2.0, 2.23, 22.7], [-1.39, 4.17, 23.91], [-3.59, 1.39, 23.91], [-1.98, 0.62, 25.19], [-2.94, 3.32, 25.14], [-9.82, 5.07, 26.53], [-5.07, 2.13, 26.27], [-3.7, 3.67, 26.78], [-1.21, 0.81, 26.89], [-2.46, 4.82, 27.41], [-2.74, 2.0, 27.52], [-0.75, 0.8, 28.77], [-4.61, 3.36, 28.54], [-3.73, 1.57, 29.31], [-6.2, 3.9, 6.83], [-9.49, 4.72, 7.73], [-5.58, 2.09, 7.68], [-7.64, 0.75, 8.81], [-7.21, 3.66, 8.77], [-6.26, 1.72, 9.35], [-8.73, 4.56, 9.39], [-0.17, 0.43, 9.92], [-4.72, 3.18, 9.95], [-7.97, 5.02, 11.08], [-6.98, 2.25, 11.02], [-6.37, 4.17, 12.25], [-8.57, 1.39, 12.25], [-6.98, 0.55, 13.46], [-7.96, 3.33, 13.46], [-4.98, 4.86, 14.61], [-9.96, 2.08, 14.61], [-8.71, 3.68, 15.16], [-6.22, 0.89, 15.16], [-7.47, 4.86, 15.72], [-7.47, 2.08, 15.72], [-5.47, 0.55, 16.86], [-9.47, 3.33, 16.86], [-6.08, 4.17, 18.08], [-8.86, 1.39, 18.08], [-9.47, 5.01, 19.3], [-5.47, 2.23, 19.3], [-7.47, 0.7, 20.44], [-7.47, 3.48, 20.44], [-6.22, 1.89, 21.0], [-8.71, 4.67, 21.0], [-9.96, 0.7, 21.55], [-4.98, 3.48, 21.55], [-7.96, 5.01, 22.7], [-6.98, 2.23, 22.7], [-6.37, 4.17, 23.91], [-8.57, 1.39, 23.91], [-7.04, 0.53, 25.16], [-7.97, 3.39, 25.19], [-4.9, 4.92, 26.27], [-0.12, 2.29, 26.53], [-8.72, 3.59, 26.9], [-6.27, 0.88, 26.79], [-7.22, 4.78, 27.55], [-7.5, 2.03, 27.43], [-5.35, 0.58, 28.56], [-9.22, 3.57, 28.77], [-6.19, 4.35, 29.36], [-9.87, 2.23, 44.23], [-1.57, 3.6, 44.33], [-8.43, 0.84, 44.36], [-0.09, 5.0, 44.2], [-7.6, 2.18, 42.92], [-7.56, 5.13, 42.94], [-2.42, 4.96, 42.95], [-2.52, 2.34, 42.9], [-4.08, 3.73, 42.93], [-0.92, 0.93, 43.04], [-9.12, 3.68, 42.99], [-5.94, 0.89, 42.92], [-4.92, 2.26, 41.86], [-0.08, 5.06, 41.63], [-8.36, 0.82, 41.55], [-6.64, 3.62, 41.69], [-3.38, 0.82, 41.69], [-1.68, 3.63, 41.55], [-9.95, 2.27, 41.54], [-5.06, 5.05, 41.52], [-2.61, 2.23, 40.19], [-2.62, 5.04, 40.17], [-7.35, 5.03, 40.17], [-7.6, 2.28, 40.15], [-9.15, 3.78, 40.16], [-5.82, 1.01, 40.16], [-4.24, 3.58, 40.18], [-0.89, 0.83, 40.16], [-9.9, 2.27, 38.85], [-5.06, 5.05, 38.85], [-3.36, 0.81, 38.71], [-1.71, 3.6, 38.75], [-8.34, 0.81, 38.75], [-6.69, 3.61, 38.7], [-4.92, 2.27, 38.6], [-0.09, 5.05, 38.6], [-7.6, 2.24, 37.28], [-7.61, 5.02, 37.28], [-2.36, 5.04, 37.28], [-2.65, 2.26, 37.28], [-4.16, 3.81, 37.28], [-0.85, 1.02, 37.28], [-9.22, 3.59, 37.28], [-5.88, 0.83, 37.28], [-4.92, 2.27, 35.96], [-0.08, 5.05, 35.96], [-8.34, 0.81, 35.82], [-6.69, 3.6, 35.86], [-3.36, 0.81, 35.86], [-1.71, 3.61, 35.82], [-9.91, 2.26, 35.71], [-5.07, 5.05, 35.7], [-2.61, 2.27, 34.4], [-2.57, 5.05, 34.41], [-7.36, 5.04, 34.39], [-7.64, 2.27, 34.4], [-9.16, 3.79, 34.39], [-5.84, 1.03, 34.42], [-4.24, 3.6, 34.4], [-0.9, 0.84, 34.4], [-9.95, 2.23, 32.99], [-5.08, 5.06, 33.07], [-3.36, 0.8, 32.94], [-1.69, 3.62, 33.03], [-8.37, 0.83, 33.03], [-6.64, 3.58, 32.92], [-4.88, 2.27, 32.78], [-0.09, 5.02, 32.84], [-7.64, 2.21, 31.63], [-7.5, 5.09, 31.66], [-2.37, 4.97, 31.59], [-2.58, 2.28, 31.63], [-4.14, 3.79, 31.63], [-0.91, 0.92, 31.51], [-9.12, 3.67, 31.53], [-5.93, 0.95, 31.69], [-0.1, 5.01, 30.21], [-8.43, 0.8, 30.27], [-1.58, 3.56, 30.28], [-9.87, 2.24, 30.19]], "largest_force_eV_per_A": 0.226}, "notes_on_the_results": {"warnings": ["SnWO₄'s bare levels, and so the dipole, are those of its partly filled plane, and may be far from a real surface's. So may the line-up, where the crystals hardly bond.", "The Fermi level has reached r²SCAN's own conduction band, whose carriers hold it back, so the barriers are less sure. The edges are read just behind the relaxed atoms.", "A negative barrier's size isn't reliable, since the edges were corrected after the charge had settled, and the k-mesh misses the band's extremum. It means that there is little or no barrier, and that the other is about the gap.", "The joined cell has rearranged, moving an atom of Sn in SnWO₄ by 4.0 Å, and another search could end elsewhere."]}, "run_times": ["structure search with the learned potential PET-MAD and D3 (176 atoms): 760 s on 16 vCPUs (AMD EPYC).", "r²SCAN+rVV10 potentials and edges of a bulk crystal in our DFT code (24 atoms): 9 s on 16 vCPUs (AMD EPYC).", "HSE06 band edges of a bulk crystal in our DFT code (24 atoms): 11 s on 60 vCPUs (AMD EPYC).", "r²SCAN+rVV10 relaxation of a slab in our DFT code, 7 runs (80 to 176 atoms): 176 to 1,909 s each on 16 vCPUs (Intel Xeon).", "r²SCAN+rVV10 single point of a slab in our DFT code, 3 runs (176 atoms): 293 to 525 s each on 60 vCPUs (Intel Xeon).", "r²SCAN+rVV10 single point of a slab in our DFT code, 4 runs (80 to 96 atoms): 98 to 255 s each on 16 vCPUs (Intel Xeon)."]}